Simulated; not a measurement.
{"reaction": "MoH2Cp2 + NH2 → MoHCp2 + NH3", "what": "Abstraction in the gas: NH2 takes H from Mo.", "abbreviations": {"Cp": "cyclopentadienyl, C5H5"}, "about": "One reaction of two uncharged molecules in the gas. The first is a precursor for atomic layer or chemical vapour deposition, a fragment of one or the product of its earlier exchanges, and the other a co-reactant, etchant, by-product or radical that it may meet. Such reactions run where doses overlap, and are only analogues of those on a surface. The reaction was listed by rule, so the same pair may react faster in another way, and its molecules may never have been made. Each is taken as a monomer, though some, such as BH3 and many of Al's, dimerise. Formulas show which atoms are joined, and no multiple bonds.", "method": {"program": "PySCF 2.15.1, in Gaussian basis sets with density fitting. Elements beyond Kr have scalar-relativistic core potentials, and lighter ones no relativity.", "search": "The learned potential OrbMol-v2 searched each molecule's shapes, conformers and spins. It sought the path from random guesses with the bonds half made, and by drawing the free molecules together, and followed each saddle down on both sides. Isomers of one complex are taken to interconvert freely.", "structures": "The lowest few forms of each molecule and the lowest path's saddles were relaxed in ωB97X-D3(BJ), in def2-TZVP with def2-SVP on C and H. So were that path's intermediates, and the reactants' complex and the deepest one where the potential binds them by over 34 kJ/mol, in one whole spin. That functional also gave the harmonic vibrations (by finite differences), the dipoles, the Mayer bond orders and the Hirshfeld charges, whose free atoms are spherical, spin-restricted Hartree–Fock ones.", "energies": "Single points on those structures in def2-TZVPD, with no counterpoise correction. ωB97M-V is the main method, and each molecule has the spin that is lowest in it. Open shells are unrestricted, and so is a singlet saddle, pair's complex or molecule with a partly filled d shell, where ωB97X-D3(BJ) finds that lower. Those states were tested for stability only in that functional, from which the others start. The d⁰ molecules of Cr, Ru and Os were tested too, unless a doubt says otherwise, but are taken as open shells only where all four functionals prefer that by 8 kJ/mol or more, since exact exchange favours it. Other singlet molecules are restricted and untested. r²SCAN has no exact exchange, and usually puts barriers too low. Spin–orbit coupling is left out, but for the levels of free O, OH and halogen atoms, which are from separate first-order PBE0 runs in our DFT code.", "thermal_terms": "Ideal gases at 1 bar, of rigid rotors with unscaled harmonic vibrations, each in one conformer. The entropy of modes under about 100 cm⁻¹ is damped by Grimme's formula. All the methods share these terms.", "rates": "Transition-state theory from the free reactants over each saddle, with Eckart's tunnelling. That is in series with their meeting, as hard spheres 5 Å across, and with the products' parting, by detailed balance with such a meeting (or for a single product, with its falling apart at kT/h). They're forward rates, in the limit of high pressure, with any complex in a steady state. An error of 10 kJ/mol changes one eightfold at 300 °C. The shared entropies' error can be tenfold too, and isn't in the spread."}, "known_errors": ["Against measurements on small molecules, ωB97M-V missed three of our five marks. Its reaction enthalpies are off by 7 kJ/mol on average (8%) in 27 cases with no transition metal, which passed, and by 20 (24%) in 14 with one, which missed. Its 16 rates of abstraction are off threefold on average, which passed. Its 12 other rates are off twentyfold, and their changes between like cases by 106%, which missed. The worst are its only two of transition metals: Ti(NMe2)4 with NH3 is ten million times too slow, for no known reason, and Fe(CO)4 with H2, which changes spin, 20,000 times too fast. Its 20 activation energies are off by 7 kJ/mol (42%), which missed. In that order CCSD(T), which lacks that Ti case, is off by 6%, 16%, elevenfold, eightfold and 21%. Four more cases have no calculated rate. Nearly all the rates are of silanes and germanes, and none is of Mo, W, Ru, Rh or Ir, nor of an exchange between centres, a silylation, an addition to an oxo or a transfer of O.", "In 47 random cases with a rate, most of them small, a separate search from other random starts gave one over ten times higher in 1 (2%), by 300,000 times, and over ten times lower in 2.", "DFT refines only the potential's lowest saddle for a stage, unless that fails. "], "molecules": {"MoH2Cp2": {"spin": "singlet", "reacting_bonds": ["Mo–H 1.67 Å, order 0.84"], "charges_e": ["Mo +0.35"], "dipole_D": 1.38, "symmetry_number": 2}, "NH2": {"spin": "doublet", "dipole_D": 1.95, "symmetry_number": 2}, "MoHCp2": {"spin": "doublet", "charges_e": ["Mo +0.36"], "dipole_D": 0.87, "symmetry_number": 2}, "NH3": {"spin": "singlet", "reacting_bonds": ["N–H 1.01 Å, order 1.00"], "charges_e": ["N -0.33"], "dipole_D": 1.7, "symmetry_number": 3}}, "reaction_enthalpy_at_298_K_kJ_mol": {"ωB97M-V": -170.4, "PW6B95-D3(BJ)": -165.4, "PBE0-D3(BJ)": -163.5, "r²SCAN-D4": -149.7, "range": "20.7 kJ/mol, 13% of their mean size", "signs": "agree"}, "of_which_zero_point_kJ_mol": 14.4, "reaction_entropy_at_298_K_J_mol_K": 8.2, "ωB97M-V_reaction_free_energy_at_1_bar_kJ_mol": {"100 °C": -173.3, "200 °C": -173.6, "300 °C": -173.9, "400 °C": -174.0}, "paths": [{"whole_spin": "doublet", "tries": 224, "path": "The lowest found. A lower one may exist.", "stages": [{"saddle_between": "the reactants' complex and the products' complex, by descents in DFT", "imaginary_mode_cm-1": "142i", "enthalpy_over_the_free_reactants_at_298_K_kJ_mol": {"ωB97M-V": -7.9, "PW6B95-D3(BJ)": -11.6, "PBE0-D3(BJ)": -13.5, "r²SCAN-D4": -14.5, "range": "6.6 kJ/mol, 56% of their mean size", "signs": "agree"}, "of_which_zero_point_kJ_mol": 5.3, "entropy_at_298_K_J_mol_K": -121.2, "parting": ["Mo–H 1.69 Å, order 0.75"], "forming": ["N–H 1.93 Å, order 0.16"], "charge_on_the_first_reactants_atoms_e": 0.05, "spin_on_them": 0.15, "structure_Å": "Mo 0.00 0.00 0.00; C -1.32 0.27 -1.89; H -0.92 0.33 -2.90; C -1.73 -0.92 -1.23; H -1.70 -1.92 -1.66; C -2.18 -0.59 0.08; H -2.61 -1.28 0.81; C -2.05 0.83 0.22; H -2.35 1.41 1.08; C -1.51 1.36 -1.00; H -1.32 2.41 -1.23; C 1.35 1.51 1.01; H 1.44 2.55 0.71; C 2.19 0.43 0.59; H 3.01 0.51 -0.12; C 1.78 -0.75 1.26; H 2.21 -1.74 1.12; C 0.68 -0.44 2.11; H 0.18 -1.13 2.78; C 0.42 0.96 1.96; H -0.33 1.53 2.50; H 0.96 0.11 -1.36; H 0.39 -1.60 -0.38; N 0.76 -3.50 -0.28; H 0.73 -3.47 -1.31; H -0.23 -3.60 -0.02"}], "lowest_complexes_found": [{"what": "the reactants' complex", "enthalpy_over_the_free_reactants_at_298_K_kJ_mol": {"ωB97M-V": -14.4, "PW6B95-D3(BJ)": -14.5, "PBE0-D3(BJ)": -14.7, "r²SCAN-D4": -13.1, "range": "1.6 kJ/mol, 11% of their mean size", "signs": "agree"}, "entropy_at_298_K_J_mol_K": -108.5, "parting": ["Mo–H 1.68 Å, order 0.84"], "forming": ["N–H 3.09 Å, order 0.00"], "charge_on_the_first_reactants_atoms_e": 0.03, "spin_on_them": 0.01}]}], "rates": {"°C": [100, 200, 300, 400], "log10_rate_constant_cm3_per_molecule_and_s": {"ωB97M-V": [-11.7, -11.8, -11.9, -11.9], "PW6B95-D3(BJ)": [-11.2, -11.4, -11.5, -11.6], "PBE0-D3(BJ)": [-10.9, -11.2, -11.4, -11.5], "r²SCAN-D4": [-10.8, -11.1, -11.3, -11.4], "range": [0.9, 0.7, 0.6, 0.5]}, "ωB97M-V_log10_chance_per_collision": [-2.5, -2.6, -2.7, -2.8], "ωB97M-V_limited_at_300_°C_by": "a saddle", "ωB97M-V_tunnelling_factor_at_the_highest_saddle": [1.0, 1.0, 1.0, 1.0]}, "doubts": ["Some of these results are doubtful; see the notes after them."], "notes_on_the_results": {"doubts": ["Its highest saddle lies below the free reactants in electronic energy, where transition-state theory overstates the rate. No barrier was sought on the way into the complex before it."]}, "run_times": ["search over shapes, conformers and spins, with the learned potential OrbMol-v2, 4 runs (3 to 23 atoms): 9 to 190 s each on 4 vCPUs (AMD EPYC, Intel Xeon).", "ωB97X-D3(BJ) relaxations and vibrations, and single points in four functionals, in PySCF, 2 runs (22 to 23 atoms): 2,501 to 4,331 s each on 8 vCPUs (AMD EPYC).", "ωB97X-D3(BJ) relaxations and vibrations, and single points in four functionals, in PySCF, 2 runs (3 to 4 atoms): 12 to 16 s each on 4 vCPUs (AMD EPYC).", "search for a reaction's path, with the learned potential OrbMol-v2, 2 runs (26 atoms): 1,074 to 1,468 s each on 16 vCPUs (AMD EPYC).", "ωB97X-D3(BJ) saddle search and vibrations, and single points in four functionals, in PySCF (26 atoms): 8,428 s on 8 vCPUs (AMD EPYC).", "ωB97X-D3(BJ) relaxation of a complex, its vibrations, and single points in four functionals, in PySCF (26 atoms): 10,594 s on 8 vCPUs (AMD EPYC)."]}